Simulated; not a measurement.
{"formula": "RaHgO2", "space_group": "R-3m", "property": "effective masses", "method": {"name": "r²SCAN+rVV10 without spin–orbit coupling or phonons, as the bare bands' conductivity masses, averaged over each edge's carriers at 300 K", "program": "The DFT code and BoltzTraP2 26.3.1", "known_error": "In our tests against HSE06 with spin–orbit coupling, r²SCAN's mean masses were 8% off for the electrons of 12 semiconductors and 13% off for the holes of nine, which were mostly too light."}, "notes": ["A carrier's mass is the harmonic mean over directions.", "The distance to the next band is the least at one k-point, among the states within 0.1 eV of the edge.", "Spin–orbit coupling on its heavy atoms can change the masses markedly.", "Coordinates of k are in the reciprocal axes of the conventional cell.", "The remaining notes are on the crystal's structure and ground state.", "Nearly all the compounds of Ra from which the hull is built are copies of like elements' compounds, so a missing competing phase is likelier than usual.", "The gap in r²SCAN+rVV10 is typically 20 to 30% too narrow, by our tests."], "values": {"electron_mass_mₑ": 0.54, "electron_masses_by_direction_mₑ": {"in the ab plane": 0.62, "along c": 0.43}, "electron_density_of_states_mass_mₑ": 0.53, "effective_density_of_conduction_states_at_300_K_per_cm3": 9.8e+18, "conduction_bottom_at": "Γ", "distance_to_the_next_conduction_band_eV": 3.84, "hole_mass_mₑ": 1.6, "hole_masses_by_direction_mₑ": {"in the ab plane": 2.2, "along c": 1.0}, "hole_density_of_states_mass_mₑ": 4.4, "effective_density_of_valence_states_at_300_K_per_cm3": 2.3e+20, "valence_top_at": "zone-boundary point k = (0.5, 0, 0.5)", "distance_to_the_next_valence_band_eV": 0.0}, "structure": {"cell": {"a": 4.225, "c": 19.575}, "sites": [["Ra", "3a", 0, 0, 0], ["Hg", "3b", 0, 0, 0.5], ["O", "6c", 0, 0, 0.3998]], "relaxed_in": "r²SCAN+rVV10", "starting_structure": "a guess, made by putting other elements into another crystal's structure, with its cell estimated from like compounds, by learned potentials and a fit to DFT's volumes"}, "ground_state": {"method": "r²SCAN+rVV10", "program": "dft", "energy_above_hull_meV_per_atom": 0, "magnetic_order": "none"}, "run_times": {"this_property": ["r²SCAN+rVV10 single point with band energies, 6 runs (4 atoms, 108 k-points): from 10 s (bands at 49 k-points) to 22 s (bands at 320 k-points) on 4 vCPUs (AMD EPYC), summing to 99 s.", "BoltzTraP2, band interpolation and Boltzmann transport (4 atoms, 3 bands, 612 irreducible k-points): 26 s on 4 vCPUs (AMD EPYC).", "Together these used 8.3 vCPU-minutes."]}}